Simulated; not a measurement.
{"property": "binding of a point defect to a dislocation", "host": "Ru", "host_structure": "hcp", "dislocation": "prismatic ⟨a⟩ edge dislocation", "burgers_vector": "1/3⟨11-20⟩, 2.69 Å long", "line": "[0001]", "glide_plane": "{1-100}", "defect": "Al in place of Ru", "series": ["Substitutes for Ru, and its vacancy, at the prismatic ⟨a⟩ edge dislocation in Ru, by defect", "Al in place of Ru at the dislocations of Ru, by dislocation", "Substitutional Al at the prismatic ⟨a⟩ edge dislocation in hcp elements, by host"], "definition": "The defect's energy in the perfect crystal less that at its best place found at the core, each over the same cell without it, so that a positive value means attraction. The defect is defined by the atoms added and removed, and may take any shape.", "cell": "A periodic cell of 648 atoms, 8.5 Å long along the line, has two straight dislocations of opposite sign. Each lies 21 Å from the nearest other, and the cell was strained to cancel its mean normal stresses across the line, which leaves shear stresses of up to 0.3 GPa. Like dislocations repeat every 37 Å on a glide plane, which makes a split or spread core narrower than a lone one. One dislocation takes the defect.", "method": "Plane-wave PAW DFT in our DFT code, at 0 K, with no vibrations or spin–orbit coupling. Every run has a cutoff of 330 eV (the middle of its fade, and below the program's default for many elements), with our DFT code's larger frozen core for Ru, and Gaussian smearing of 0.25 eV. PBEsol relaxed the structures, at its own lattice. The values in r²SCAN and RPBE are single points on those, scaled to each one's own volume. Each supercell's energy follows our DFT code's search for lower electronic states, magnetic ones included. The reference is a perfect supercell of 256 atoms with the same length along the line. Forces are under 0.02 eV/Å, with the atoms over 11 Å across the line from the defect held, on a 1×1×2 k-mesh that is shifted by a quarter step. Half-shifted meshes of 2×2×7 and 3×3×7 in the two cells, run from the same moments with no new search, change PBEsol's binding by -0.02 eV, which is added to each method's value. They also decide between places within 0.08 eV.", "search": "At the core the learned potential PET-MAD made 47 relaxations, from unlike sites and from random leaps. DFT relaxed 4 structures: the lowest of those and some sites picked for their strain or bonding. The perfect crystal was searched likewise, with 1 in DFT.", "known_errors": "This kind of calculation narrowly missed its check against measurements. r²SCAN gave 9 of 13 bindings within a factor of 1.5 (median error 18%), while H in Al, N in Fe, O in Ta and Ag in Al were 36 to 70% too weak. Differences between like cases had 13 of 16 signs right, but a median error of 53%, where 50% was allowed. That covers only the hosts Al, Fe, Ni, Cu, Ag, Ta and W. In a test with embedded-atom potentials, this cell bound a vacancy 27% more strongly in Mg and 57% more strongly in Zr than a cell over twice as wide. In 5 DFT repeats, a line at least half as long again changed the binding by 0.015 eV (3%) on average. In 11 random cases, a search twice as wide and from another seed changed none by over 0.03 eV (3%). On nine bindings in Al, Cu, Mo and W, eight of them in smaller cells, r²SCAN in VASP differed by 0.012 eV (2%) on average, and by at most 0.035 eV (9%). On 27 in Al, Nb and Ta it differed by 0.029 eV (4%) on average, and most for Fe, whose moments differed too: by 0.12 eV (14%) in Ta, and by 0.23 eV in Nb, where our DFT code found no binding. In 58 tests of r²SCAN, PBEsol and RPBE on small cells, these settings gave forces within 0.5% of those at 600 eV with the default cores.", "binding_energy_eV": {"PBEsol": 1.1, "r²SCAN": 1.04, "RPBE": 0.97}, "agreement": "All find attraction. They span 0.13 eV, or 13% of their mean size.", "by_place": {"about": "PBEsol's binding at each unlike place that it relaxed, on the relaxations' mesh, plus the finer meshes' change of the best place's binding. So the other rows can be 0.1 eV off.", "columns": ["x from the core's middle (Å)", "y", "the clean site's volume (% over the crystal's)", "nearest atoms", "binding (eV)"], "rows": [[-0.9, 1.3, 21.2, "11 Ru at 2.58–3.02 Å", 1.1], [0.6, 2.1, 11.1, "9 Ru at 2.46–2.85 Å", 1.0], [0.5, -3.7, -5.0, "12 Ru at 2.56–2.70 Å", 0.17], [16.1, 0.2, 0.0, "12 Ru at 2.65–2.72 Å", 0.01, "between the dislocations"]]}, "structures_in_PBEsol": {"about": "Of the main states. Atoms are given in Å from the guest, with z along the line, and at the core y normal to {1-100}. The crystal's nearest neighbours are 2.66 Å apart. A Löwdin charge depends on its basis, and suits only a comparison of the two places.", "clean_core": {"atoms_unlike_the_crystal's_by_common_neighbour_analysis_in_4.25_ang_of_line": {"bcc": 1, "other": 9}}, "at_the_core": {"ang_from_the_core's_middle": 1.6, "side": "away from the extra half-plane (stretched)", "clean_site's_Voronoi_volume_percent_over_the_crystal's": 21.2, "nearest_atoms": "11 Ru at 2.58–3.02 Å", "ang_off_its_site": 0.2, "host_atoms_that_moved_over_0.3_bonds": 0, "Lowdin_charge_e": -0.51, "moment_added_to_the_cell_muB": 0.0, "atoms": ["Al 0.00 0.00 0.00", "Ru 0.10 -2.58 0.00", "Ru -1.57 2.14 0.00", "Ru 1.65 2.10 0.00", "Ru -1.75 0.66 -2.14", "Ru -1.75 0.65 2.14", "Ru 1.82 0.63 2.14", "Ru 1.82 0.63 -2.14", "Ru -1.10 -1.70 -2.16", "Ru -1.10 -1.70 2.16", "Ru 1.33 -1.67 -2.13", "Ru 1.33 -1.67 2.14", "Ru -3.29 -0.08 0.00", "Ru 3.43 -0.12 0.00", "Ru 0.05 2.72 -2.12", "Ru 0.05 2.72 2.13", "Ru -2.41 -2.52 0.00", "Ru 2.61 -2.56 0.00"]}, "in_the_perfect_crystal": {"nearest_atoms": "12 Ru at 2.65–2.71 Å", "ang_off_its_site": 0.0, "host_atoms_that_moved_over_0.3_bonds": 0, "Lowdin_charge_e": -0.51, "moment_added_to_the_cell_muB": 0.0, "atoms": ["Al 0.00 0.00 0.00", "Ru -1.35 -0.78 -2.15", "Ru -1.35 -0.78 2.15", "Ru 1.35 -0.78 2.15", "Ru 0.00 1.56 2.15", "Ru 1.35 -0.78 -2.15", "Ru 0.00 1.56 -2.15", "Ru 2.71 0.01 0.00", "Ru 1.36 2.34 0.00", "Ru 1.35 -2.35 0.00", "Ru -1.36 2.34 0.00", "Ru -1.35 -2.35 0.00", "Ru -2.71 0.01 0.00", "Ru 0.00 -3.10 2.13", "Ru 0.00 -3.10 -2.13", "Ru -2.69 1.55 2.13", "Ru -2.69 1.55 -2.13", "Ru 2.69 1.55 -2.13", "Ru 2.69 1.56 2.13"]}}, "run_times": ["PBEsol relaxation of the host alone in the dipole's cell, with a search for lower electronic states, in our DFT code (648 atoms): 195 s on one H200.", "a search of a defect's sites and shapes, with the learned potential PET-MAD, 2 runs (256 to 648 atoms): 115 to 167 s each on 16 vCPUs (AMD EPYC).", "PBEsol relaxation of the defect in the dipole's cell, with a search for lower electronic states, in our DFT code, 4 runs (648 atoms): 141 to 162 s each on one H200.", "PBEsol single point of the host alone in the dipole's cell, on a finer mesh, in our DFT code (648 atoms): 81 s on one H200.", "PBEsol single point of the defect in the dipole's cell, on a finer mesh, in our DFT code (648 atoms): 78 s on one H200.", "r²SCAN single point of the defect in the dipole's cell, with a search for lower electronic states, in our DFT code (648 atoms): 329 s on one H200.", "r²SCAN single point of the host alone in the dipole's cell, with a search for lower electronic states, in our DFT code (648 atoms): 259 s on one H200.", "RPBE single point of the defect in the dipole's cell, with a search for lower electronic states, in our DFT code (648 atoms): 143 s on one H200.", "RPBE single point of the host alone in the dipole's cell, with a search for lower electronic states, in our DFT code (648 atoms): 136 s on one H200.", "PBEsol relaxation of the host alone in the perfect supercell, with a search for lower electronic states, in our DFT code (256 atoms): 602 s on 16 vCPUs (AMD EPYC).", "PBEsol relaxation of the defect in the perfect supercell, with a search for lower electronic states, in our DFT code (256 atoms): 739 s on 16 vCPUs (AMD EPYC).", "PBEsol single point of the host alone in the perfect supercell, on a finer mesh, in our DFT code (256 atoms): 25 s on one H200.", "PBEsol single point of the defect in the perfect supercell, on a finer mesh, in our DFT code (256 atoms): 25 s on one H200.", "r²SCAN single point of the defect in the perfect supercell, with a search for lower electronic states, in our DFT code (256 atoms): 972 s on 16 vCPUs (AMD EPYC).", "r²SCAN single point of the host alone in the perfect supercell, with a search for lower electronic states, in our DFT code (256 atoms): 907 s on 16 vCPUs (AMD EPYC).", "RPBE single point of the defect in the perfect supercell, with a search for lower electronic states, in our DFT code (256 atoms): 620 s on 16 vCPUs (AMD EPYC).", "RPBE single point of the host alone in the perfect supercell, with a search for lower electronic states, in our DFT code (256 atoms): 582 s on 16 vCPUs (AMD EPYC)."]}